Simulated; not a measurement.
{"series": "Reactions of Al(CH3CH(CH3)O)(CH3)2, by its C–H, at models of a dielectric's sites", "what_changes": "the site", "about": "These values are gathered from the members' own records, and the series may have further members that aren't given here. A pair of members is compared in the methods that have both. The methods disagree on it if two put it in opposite orders, each by more than any stated margin, and it's otherwise too close to tell if one is within that margin. Signs are counted likewise. A percentage is null where the mean size is within the margin. Agreement between methods doesn't show that they're right.", "quantities": [{"quantity": "the reaction's enthalpy at 298 K, in kJ/mol", "methods_and_checks": ["Single points in def2-TZVPD in PySCF, on ωB97X-D3(BJ) structures (or in a few cases ωB97X-V's) that the learned potential OrbMol-v2 proposed, with harmonic thermal terms. Each is one reaction of free molecules in the gas, which was listed by rule, and the pair may react faster in another way. Against measurements on small molecules, ωB97M-V missed three of our five marks. Its reaction enthalpies are off by 7 kJ/mol on average (8%) in 27 cases with no transition metal, which passed, and by 20 (24%) in 14 with one, which missed. Its 16 rates of abstraction are off threefold on average, which passed. Its 12 other rates are off twentyfold, and their changes between like cases by 106%, which missed. The worst are its only two of transition metals: Ti(NMe2)4 with NH3 is ten million times too slow, for no known reason, and Fe(CO)4 with H2, which changes spin, 20,000 times too fast. Its 20 activation energies are off by 7 kJ/mol (42%), which missed. In that order CCSD(T), which lacks that Ti case, is off by 6%, 16%, elevenfold, eightfold and 21%. Four more cases have no calculated rate. Nearly all the rates are of silanes and germanes, and none is of Mo, W, Ru, Rh or Ir, nor of an exchange between centres, a silylation, an addition to an oxo or a transfer of O. The second reactant is a small molecule that stands for one site of a surface, and its other groups only cap the bonds that would go on into the solid. It's free in the gas, so it lacks the solid's stiffness, crowding and neighbouring sites, and a cap that bends round and binds can set a value or a trend. Each molecule is taken as a monomer, though some dimerise, as many of Al's do. No site's model was checked against a measurement on a surface. So a small difference between two sites may be chance."], "members": [{"member": "a non-bridging oxygen, which is an Si–O radical (silica, as Si(O)(OSiH3)3): Al(CH3CH(CH3)O)(CH3)2 + Si(O)(OSiH3)3 → Al(CH3C(CH3)O)(CH3)2 + Si(OH)(OSiH3)3", "note": "The pair has a bound form at -280 kJ/mol in ωB97M-V, far under both the free reactants and the products. Unless only a cap holds that, the molecule may stay on the site instead, or react in another way. Its own record has other doubts.", "ωB97M-V": -121.9, "PW6B95-D3(BJ)": -124.5, "PBE0-D3(BJ)": -127.1, "r²SCAN-D4": -127.8}, {"member": "a non-bridging oxygen, which is an Si–O radical (silica, as Si(O)(OSiH3)3): Al(CH3CH(CH3)O)(CH3)2 + Si(O)(OSiH3)3 → Al(CH3CH(CH2)O)(CH3)2 + Si(OH)(OSiH3)3", "note": "The pair has a bound form at -279 kJ/mol in ωB97M-V, far under both the free reactants and the products. Unless only a cap holds that, the molecule may stay on the site instead, or react in another way. Its own record has other doubts.", "ωB97M-V": -78.8, "PW6B95-D3(BJ)": -75.0, "PBE0-D3(BJ)": -79.7, "r²SCAN-D4": -82.2}, {"member": "a non-bridging oxygen, which is an Si–O radical (silica, as Si(O)(OSiH3)3): Al(CH3CH(CH3)O)(CH3)2 + Si(O)(OSiH3)3 → Al(CH3CH(CH3)O)(CH2)(CH3) + Si(OH)(OSiH3)3", "note": "The pair has a bound form at -280 kJ/mol in ωB97M-V, far under both the free reactants and the products. Unless only a cap holds that, the molecule may stay on the site instead, or react in another way. Its own record has other doubts.", "ωB97M-V": -93.1, "PW6B95-D3(BJ)": -87.7, "PBE0-D3(BJ)": -91.3, "r²SCAN-D4": -93.4}], "agreement": {"margin": 4.0, "all methods": {"on_each_member's_sign": {"agree": 3, "disagree": 0}, "on_each_pair's_order": {"agree": 3, "disagree": 0}}, "PW6B95-D3(BJ) against ωB97M-V": {"on_each_member's_sign": {"agree": 3, "disagree": 0}, "on_each_pair's_order": {"agree": 3, "disagree": 0}, "mean_difference": 2.2, "mean_absolute_difference_as_percent_of_the_mean_size": 4.0, "mean_absolute_difference_in_changes_between_members_as_percent_of_their_mean_size": 18.6}, "PBE0-D3(BJ) against ωB97M-V": {"on_each_member's_sign": {"agree": 3, "disagree": 0}, "on_each_pair's_order": {"agree": 3, "disagree": 0}, "mean_difference": -1.43, "mean_absolute_difference_as_percent_of_the_mean_size": 2.7, "mean_absolute_difference_in_changes_between_members_as_percent_of_their_mean_size": 16.2}, "r²SCAN-D4 against ωB97M-V": {"on_each_member's_sign": {"agree": 3, "disagree": 0}, "on_each_pair's_order": {"agree": 3, "disagree": 0}, "mean_difference": -3.2, "mean_absolute_difference_as_percent_of_the_mean_size": 3.3, "mean_absolute_difference_in_changes_between_members_as_percent_of_their_mean_size": 13.0}}}]}